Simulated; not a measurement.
{"material": "P4/nmm SmSF(001) on Pa-3 PtP₂(100)", "family": "junctions of semiconductors and insulators", "design": {"substrate": "PtP2", "film": "SmSF", "fit": 1}, "method": "One abrupt interface between two stoichiometric slabs in vacuum, at 0 K, with the film strained to the substrate. Indices are on the axes of each space group's standard setting. Each crystal was relaxed beforehand in r²SCAN+rVV10 in VASP. The learned potential PET-MAD ranked its faces and endings, and with D3 chose the arrangement, and but for magnetic metals and some other magnets set the film's thinning and inner displacements and each slab's far face, which DFT holds as they are. r²SCAN+rVV10 in our DFT code (PAW, 480 eV, dipole correction) relaxed up to 6 Å on each side of the interface, and the same atoms of each slab alone, for up to three pairs of endings. The values are those of the pair with the highest work of separation less the cost of its two cuts, which is the potential's less what the bare slabs gain in DFT. Band edges are those of the unstrained bulk crystals in HSE06, plus any spin–orbit shift from r²SCAN in VASP, lined up by the atoms' potentials in each slab's middle, and followed to the interface along any field there.", "check_against_measurements": {"summary": "The valence offsets were compared with published measurements on 103 pairs, whatever face was measured, and the conduction offsets on 40, many of them derived from measured gaps. They were 0.91 and 0.93 eV off (root mean square). Half of the valence offsets were within 0.38 eV, but 19 missed by over 1 eV, and the worst by 3.9 eV. Sorted afterwards, those with a face that is said to be made neutral by a partly filled plane, or with a warning of a field, did no better than predicting no change, and those with a gap of over 6 eV were about 1.2 eV off. The work and the dipole are unchecked. About a fifth of the library was added after this comparison: most of its magnets, ordered alloys and semimetals, every crystal of over 24 atoms, and those with Pr, Nd or a noble gas.", "properties": {"valence offset": {"bar": "missed, with a mean error in a change of 0.92 eV, against a bar of 0.35 and 1.76 for predicting no change", "least_change_taken_as_resolved": "0.95 eV"}, "conduction offset": {"bar": "missed, with a mean error in a change of 0.70 eV, against a bar of 0.35 and 1.42 for predicting no change", "least_change_taken_as_resolved": "0.95 eV"}}}, "known_limit": "Where our DFT code holds a lanthanide's 4f shell in the core, it uses pslibrary's PAW files with an added f projector. That projector was set by agreement with VASP, so a repeat in VASP isn't wholly independent.", "warnings": ["The 4f electrons of Sm are held in the core, as for a trivalent atom, by pslibrary's PAW files with an added f projector that was set by agreement with VASP.", "Nothing tests how far the two crystals would react in time, or whether this interface could be grown. Other faces, endings or oxygen contents can give very different values."], "caution": "Some of these results are doubtful; see the notes after them.", "substrate": {"formula": "PtP2", "space_group": "Pa-3", "lattice_lengths_A": [5.713, 5.713, 5.713], "face": "(100)", "cells_in_the_ending": 1, "outer_planes_before_relaxing": "P₂, Pt₂ at 0.6 Å, P₂ at 1.3 Å, P₂ at 2.9 Å", "on_the_relaxed_bare_face": "each element's outermost atom lies at a depth of 0.0 Å for P and 0.7 Å for Pt", "hse06_gap_eV": 1.76, "r2scan_rvv10_gap_without_spin_orbit_coupling_eV": 1.41, "spin_orbit_coupling_included": true, "bare_ionisation_energy_eV": 6.15, "bare_electron_affinity_eV": 4.39}, "film": {"formula": "SmSF", "space_group": "P4/nmm", "lattice_lengths_A": [3.866, 3.866, 6.854], "face": "(001)", "cells_in_the_ending": 1, "outer_planes_before_relaxing": "S, Sm at 0.9 Å, F₂ at 2.4 Å", "on_the_relaxed_bare_face": "each element's outermost atom lies at a depth of 0.0 Å for S, 0.9 Å for Sm and 2.4 Å for F", "note": "The lattice lengths are the unstrained crystal's, and the bare levels the strained film's.", "hse06_gap_eV": 2.04, "r2scan_rvv10_gap_without_spin_orbit_coupling_eV": 1.6, "spin_orbit_coupling_included": true, "bare_ionisation_energy_eV": 7.03, "bare_electron_affinity_eV": 4.99}, "fit": "2 cells of SmSF(001) on 1 of PtP₂(100), with [1-10] along [010], in 32.6 Å² and 84 atoms; the film is strained by +4.5% and +4.5% in the plane and −3.8% along its normal", "values": {"valence_offset_eV": -1.74, "conduction_offset_eV": -1.46, "work_of_separation_J_per_m2": 1.77, "shortest_distance_across_A": 2.56, "interface_dipole_eV": -0.86, "alignment": "staggered (type II), with the lower conduction edge in SmSF and the higher valence edge in PtP₂"}, "standard_errors": {"valence_offset_eV": 0.2, "conduction_offset_eV": 0.2, "interface_dipole_eV": 0.2}, "definitions": {"valence_offset_eV": "The film's valence edge less the substrate's.", "conduction_offset_eV": "The film's conduction edge less the substrate's.", "work_of_separation_J_per_m2": "The energy to part the interface into two relaxed slabs, with the film still strained.", "shortest_distance_across_A": "The shortest distance between an atom of the substrate and one of the film.", "interface_dipole_eV": "How far joining raises the film's levels against the substrate's, from where a common vacuum level puts them.", "standard_errors": "Rough allowances for tied endings, a field in a slab, charge in r²SCAN's bands or a semimetal's gap on the k-mesh. They aren't statistical, and leave out the method's own error."}, "search": ["the learned potential PET-MAD, with D3's dispersion, relaxed 32 placings, and has a work of separation of 1.80 J/m² for this one", "PtP₂ ends, before relaxing and in one cell of its face, in P₂, Pt₂ at 0.6 Å, P₂ at 1.3 Å, P₂ at 2.9 Å", "SmSF ends, before relaxing and in one cell of its face, in S, Sm at 0.9 Å, F₂ at 2.4 Å", "the potential has no spin, and was given Y in place of Sm"], "other_endings": [], "bonding": "shortest distance across 2.56 Å (S–Pt, the film's atom first); contacts within 1.17 times their covalent radii and 0.7 Å of both atoms' shortest: S–Pt 6.1 per nm² at 2.56 Å, Sm–P 6.1 per nm² at 2.85 Å", "structure": {"cell_A": [[5.713, 0.0, 0.0], [0.0, 5.713, 0.0], [0.0, 0.0, 53.76]], "symbols": "P P Pt Pt P P P P Pt Pt P P P P Pt Pt P P P P Pt Pt P P P P Pt Pt P P P P Pt Pt P P P P Pt Pt P P P P Pt Pt P P S Sm F F Sm S S Sm F F Sm S S Sm F F Sm S S Sm F F Sm S S Sm F F Sm S S Sm F F Sm S", "substrate_atoms": 48, "positions_from_the_learned_potential_A": [[3.55, 3.59, 6.63], [5.02, 0.73, 6.62], [5.67, 2.86, 7.3], [2.9, 0.0, 7.3], [2.22, 2.24, 7.72], [0.63, 5.1, 7.73], [3.49, 5.07, 9.45], [5.08, 2.22, 9.45], [0.0, 5.71, 10.06], [2.85, 2.85, 10.06], [2.22, 0.64, 10.67], [0.64, 3.49, 10.67], [3.48, 3.48, 12.27], [5.08, 0.63, 12.27], [0.0, 2.86, 12.9], [2.86, 0.0, 12.9], [2.23, 2.23, 13.53], [0.63, 5.08, 13.53], [3.48, 5.08, 15.13], [5.08, 2.23, 15.13], [0.0, 0.0, 15.76], [2.86, 2.86, 15.76], [2.23, 0.63, 16.38], [0.63, 3.48, 16.38], [3.48, 3.48, 17.98], [5.08, 0.63, 17.98], [0.0, 2.86, 18.61], [2.86, 0.0, 18.61], [2.23, 2.23, 19.24], [0.63, 5.08, 19.24], [3.48, 5.08, 20.84], [5.08, 2.23, 20.84], [0.0, 0.0, 21.47], [2.86, 2.86, 21.47], [2.23, 0.63, 22.1], [0.63, 3.48, 22.1], [3.49, 3.49, 23.69], [5.08, 0.63, 23.69], [5.71, 2.85, 24.31], [2.86, 5.71, 24.31], [2.24, 2.22, 24.94], [0.62, 5.08, 24.94], [3.5, 5.05, 26.54], [5.07, 2.2, 26.54], [0.03, 5.67, 27.12], [2.82, 2.81, 27.12], [2.25, 0.6, 27.75], [0.61, 3.45, 27.75], [2.87, 0.39, 47.14], [0.01, 0.39, 46.26], [4.29, 1.82, 44.85], [4.29, 4.67, 44.85], [2.86, 0.38, 43.42], [0.0, 0.38, 42.67], [2.86, 0.38, 40.69], [0.01, 0.38, 39.88], [4.29, 1.81, 38.38], [4.29, 4.67, 38.38], [2.86, 0.38, 36.88], [0.0, 0.38, 36.08], [2.86, 0.38, 34.09], [5.71, 0.38, 33.37], [4.29, 1.81, 31.93], [4.29, 4.66, 31.93], [2.88, 0.39, 30.49], [5.48, 0.43, 29.58], [0.01, 3.25, 47.14], [2.87, 3.25, 46.26], [1.44, 4.67, 44.85], [1.44, 1.82, 44.85], [0.0, 3.24, 43.42], [2.86, 3.24, 42.67], [0.0, 3.24, 40.69], [2.86, 3.24, 39.88], [1.43, 4.67, 38.38], [1.43, 1.81, 38.38], [0.01, 3.24, 36.88], [2.86, 3.24, 36.08], [0.0, 3.24, 34.09], [2.87, 3.24, 33.37], [1.43, 4.67, 31.82], [1.43, 1.82, 31.83], [5.69, 3.25, 30.49], [3.09, 3.29, 29.58]], "relaxed_positions_A": [[3.55, 3.59, 6.63], [5.02, 0.73, 6.62], [5.67, 2.86, 7.3], [2.9, 0.0, 7.3], [2.22, 2.24, 7.72], [0.63, 5.1, 7.73], [3.49, 5.07, 9.45], [5.08, 2.22, 9.45], [0.0, 5.71, 10.06], [2.85, 2.85, 10.06], [2.22, 0.64, 10.67], [0.64, 3.49, 10.67], [3.48, 3.48, 12.27], [5.08, 0.63, 12.27], [0.0, 2.86, 12.9], [2.86, 0.0, 12.9], [2.23, 2.23, 13.53], [0.63, 5.08, 13.53], [3.48, 5.08, 15.13], [5.08, 2.23, 15.13], [0.0, 0.0, 15.76], [2.86, 2.86, 15.76], [2.23, 0.63, 16.38], [0.63, 3.48, 16.38], [3.48, 3.48, 17.98], [5.08, 0.63, 17.98], [0.0, 2.86, 18.61], [2.86, 0.0, 18.61], [2.23, 2.23, 19.24], [0.63, 5.08, 19.24], [3.48, 5.08, 20.84], [5.08, 2.23, 20.84], [0.0, 0.0, 21.47], [2.86, 2.86, 21.47], [2.23, 0.63, 22.1], [0.63, 3.48, 22.1], [3.49, 3.49, 23.7], [5.08, 0.63, 23.7], [5.71, 2.85, 24.33], [2.86, 5.71, 24.33], [2.23, 2.22, 24.96], [0.62, 5.08, 24.96], [3.5, 5.05, 26.56], [5.07, 2.2, 26.56], [0.04, 5.67, 27.13], [2.81, 2.81, 27.13], [2.26, 0.6, 27.77], [0.6, 3.46, 27.77], [2.86, 0.43, 47.34], [0.01, 0.42, 46.46], [4.29, 1.85, 45.05], [4.29, 4.7, 45.05], [2.85, 0.41, 43.62], [0.0, 0.41, 42.87], [2.86, 0.42, 40.89], [0.0, 0.42, 40.08], [4.29, 1.84, 38.58], [4.29, 4.7, 38.58], [2.86, 0.41, 37.08], [0.0, 0.41, 36.28], [2.86, 0.42, 34.29], [5.71, 0.41, 33.5], [4.29, 1.84, 32.03], [4.28, 4.69, 32.03], [2.84, 0.43, 30.55], [5.54, 0.44, 29.63], [0.01, 3.28, 47.34], [2.87, 3.28, 46.46], [1.43, 4.7, 45.05], [1.43, 1.85, 45.05], [-0.0, 3.27, 43.62], [2.86, 3.27, 42.87], [0.0, 3.27, 40.89], [2.86, 3.27, 40.08], [1.43, 4.7, 38.58], [1.43, 1.84, 38.58], [0.0, 3.27, 37.08], [2.86, 3.27, 36.28], [0.0, 3.27, 34.29], [2.87, 3.27, 33.5], [1.43, 4.7, 31.98], [1.42, 1.84, 31.98], [5.73, 3.28, 30.55], [3.03, 3.3, 29.63]], "largest_force_eV_per_A": 0.042}, "notes_on_the_results": {"warnings": ["Alone, the slab of PtP₂ has states deep in its gap, as a face that isn't fully reconstructed does. Its bare levels, the dipole and the work may therefore be far from a real surface's, and so may the line-up where the crystals hardly bond.", "In the slab of SmSF, the elements' potentials have shifted from the bulk's by amounts that differ by 0.37 eV, and their mean places its edges.", "In r²SCAN's narrower gaps the two crystals' bands overlap, so charge that passes between them may make the offsets too small."]}, "run_times": ["structure search with the learned potential PET-MAD and D3 (84 atoms): 217 s on 16 vCPUs (AMD EPYC).", "r²SCAN+rVV10 potentials and edges of a bulk crystal in our DFT code, 2 runs (6 to 12 atoms): 4 s each on 16 vCPUs (AMD EPYC).", "HSE06 band edges of a bulk crystal in our DFT code (12 atoms): 7 s on 16 vCPUs (AMD EPYC).", "HSE06 band edges of a bulk crystal in our DFT code (6 atoms): 72 s on 16 vCPUs (Intel Xeon).", "r²SCAN+rVV10 relaxation of a slab in our DFT code, 3 runs (36 to 84 atoms): 78 to 386 s each on 16 vCPUs (AMD EPYC, Intel Xeon).", "r²SCAN+rVV10 single point of a slab in our DFT code, 3 runs (36 to 84 atoms): 21 to 153 s each on 16 vCPUs (AMD EPYC, Intel Xeon)."]}